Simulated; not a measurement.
{"formula": "SrGdO(BO3)", "space_group": "Pnma", "property": "refractive index and optical absorption", "method": {"name": "r²SCAN by independent particles, moved to HSE06's gap, without excitons, local fields, phonons or spin–orbit coupling", "program": "dft", "known_error": "We have no test on magnets, and in our tests on 54 other crystals with direct gaps over 1.2 eV, it missed the refractive index measured below the gap by 3% on average."}, "notes": ["In a magnet one shift for all transitions is crude, and those within an ion's own shell, which colour many such crystals, are missing. r²SCAN misplaces the f levels of Gd, so the transitions from or to them are unreliable.", "The remaining notes are on the crystal's structure and ground state.", "The gap in r²SCAN is typically 20 to 30% too narrow, by our tests.", "r²SCAN can choose the wrong magnetic order, or give one to a crystal that really has none."], "structure": {"cell": {"a": 10.956, "b": 3.699, "c": 9.707}, "sites": [["Sr", "4c", 0.083, 0.25, 0.1582], ["Gd", "4c", 0.1109, 0.25, 0.5851], ["B", "4c", 0.2063, 0.25, 0.8654], ["O", "4c", 0.0025, 0.25, 0.3859], ["O", "4c", 0.0791, 0.25, 0.8569], ["O", "4c", 0.2618, 0.25, 0.9927], ["O", "4c", 0.274, 0.25, 0.7449]], "relaxed_in": "r²SCAN", "starting_structure": "a guess, made by putting other elements into another crystal's structure, and relaxing or resizing it with learned potentials"}, "values": {"refractive_index_at_long_wavelengths": 1.77, "electronic_permittivity": 3.12, "refractive_index_at_589_nm": 1.79, "refractive_index_at_589_nm_by_polarisation": {"along a": 1.79, "along b": 1.78, "along c": 1.8}, "birefringence_at_long_wavelengths": 0.022, "birefringence_at_589_nm": 0.022, "abbe_number": 54, "onset_of_direct_absorption_at_1_per_μm_eV": 6.03, "onset_above_band_gap_eV": 0.33, "onset_of_direct_absorption_at_10_per_μm_eV": 6.54, "direct_absorption_at_589_nm_per_μm": 0, "efficiency_of_an_ideal_solar_cell_0.5_μm_thick_by_direct_absorption_percent": 0.0}, "ground_state": {"method": "r²SCAN", "program": "dft", "energy_above_hull_meV_per_atom": 0, "magnetic_order": "antiferromagnetic"}, "notes_on_the_results": {"notes": ["Every transition is moved up by 1.17 eV, which makes the least direct gap 5.70 eV, as in HSE06. That is also its band gap.", "The transition across r²SCAN's least direct gap, at Γ, is forbidden or nearly so: its Kane energy 2|p|²/m is under 0.01 eV. The first transition at that point whose mean Kane energy is 1 eV or more lies 2.14 eV higher.", "Direct absorption that is under 1 per μm, but can still matter in a thick piece, begins at the least direct gap of 5.70 eV.", "Some polarisation reaches 1 per μm at 5.87 eV, and at 6.25 eV all of them do, a spread of 0.38 eV. By axis, it is first reached at 6.08 eV along a, 6.25 eV along b and 5.87 eV along c.", "Up to 13 eV, the mean ε₂, smoothed by 0.1 eV, has a peak of 4.1 at 10.2 eV.", "The onsets share the error of HSE06's gap. In our tests on crystals other than halides to which it gave 4 to 6 eV, HSE06 missed 14 measured band gaps by 0.4 eV on average, nearly always too narrow, and 28 edges of absorption by as much, either way."]}, "run_times": {"this_property": ["HSE06 single point with band energies (28 atoms, 12 k-points, bands at 4 k-points, spin-polarised): 71 s on 16 vCPUs (Intel Xeon).", "r²SCAN single point with independent-particle optics (28 atoms, 96 k-points, 48-point k-mesh for the optics, 262 bands, k·p interpolation between the k-points, spin-polarised): 2.2 min on 16 vCPUs (Intel Xeon).", "r²SCAN single point with independent-particle optics (28 atoms, 96 k-points, 1 k-point for the optics, 121 empty bands, spin-polarised): 9.7 min on 16 vCPUs (Intel Xeon).", "Together these used 3.5 vCPU-hours."]}}